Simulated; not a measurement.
{"material": "F-43m SiC(100) on P4/nmm NaMgAs(001)", "family": "junctions of semiconductors and insulators", "design": {"substrate": "NaMgAs", "film": "SiC", "fit": 1}, "method": "One abrupt interface between two stoichiometric slabs in vacuum, at 0 K, with the film strained to the substrate. Indices are on the axes of each space group's standard setting. Each crystal was relaxed beforehand in r²SCAN+rVV10 in VASP. The learned potential PET-MAD ranked its faces and endings, and with D3 chose the arrangement, and but for magnetic metals and some other magnets set the film's thinning and inner displacements and each slab's far face, which DFT holds as they are. r²SCAN+rVV10 in our DFT code (PAW, 480 eV, dipole correction) relaxed up to 6 Å on each side of the interface, and the same atoms of each slab alone, for up to three pairs of endings. The values are those of the pair with the highest work of separation less the cost of its two cuts, which is the potential's less what the bare slabs gain in DFT. Band edges are those of the unstrained bulk crystals in HSE06, plus any spin–orbit shift from r²SCAN in VASP, lined up by the atoms' potentials in each slab's middle, and followed to the interface along any field there.", "check_against_measurements": {"summary": "The valence offsets were compared with published measurements on 103 pairs, whatever face was measured, and the conduction offsets on 40, many of them derived from measured gaps. They were 0.91 and 0.93 eV off (root mean square). Half of the valence offsets were within 0.38 eV, but 19 missed by over 1 eV, and the worst by 3.9 eV. Sorted afterwards, those with a face that is said to be made neutral by a partly filled plane, or with a warning of a field, did no better than predicting no change, and those with a gap of over 6 eV were about 1.2 eV off. The work and the dipole are unchecked. About a fifth of the library was added after this comparison: most of its magnets, ordered alloys and semimetals, every crystal of over 24 atoms, and those with Pr, Nd or a noble gas.", "properties": {"valence offset": {"bar": "missed, with a mean error in a change of 0.92 eV, against a bar of 0.35 and 1.76 for predicting no change", "least_change_taken_as_resolved": "0.95 eV"}, "conduction offset": {"bar": "missed, with a mean error in a change of 0.70 eV, against a bar of 0.35 and 1.42 for predicting no change", "least_change_taken_as_resolved": "0.95 eV"}}}, "known_limit": "Our DFT code often warns that a k-mesh, which is shifted off Γ, lacks the crystal's symmetry. For 107 bulk crystals with that warning, the HSE06 gaps were within 0.1 eV of VASP's. Its effect on the slabs is untested.", "warnings": ["Nothing tests how far the two crystals would react in time, or whether this interface could be grown. Other faces, endings or oxygen contents can give very different values."], "caution": "Some of these results are doubtful; see the notes after them.", "substrate": {"formula": "NaMgAs", "space_group": "P4/nmm", "lattice_lengths_A": [4.365, 4.365, 7.084], "face": "(001)", "cells_in_the_ending": 1, "outer_planes_before_relaxing": "Na, As at 1.0 Å, Mg₂ at 2.6 Å", "on_the_relaxed_bare_face": "each element's outermost atom lies at a depth of 0.0 Å for Na, 0.9 Å for As and 2.5 Å for Mg", "hse06_gap_eV": 1.76, "r2scan_rvv10_gap_without_spin_orbit_coupling_eV": 1.73, "spin_orbit_coupling_included": true, "bare_ionisation_energy_eV": 3.2, "bare_electron_affinity_eV": 1.44}, "film": {"formula": "SiC", "space_group": "F-43m", "lattice_lengths_A": [4.35, 4.35, 4.35], "face": "(100)", "cells_in_the_ending": 2, "outer_planes_before_relaxing": "Si, C₂ at 1.1 Å, Si₂ at 2.2 Å", "on_the_relaxed_bare_face": "each element's outermost atom lies at a depth of 0.0 Å for Si and 1.7 Å for C", "note": "The lattice lengths are the unstrained crystal's, and the bare levels the strained film's.", "hse06_gap_eV": 2.22, "r2scan_rvv10_gap_without_spin_orbit_coupling_eV": 1.68, "spin_orbit_coupling_included": false, "bare_ionisation_energy_eV": 6.5, "bare_electron_affinity_eV": 4.27}, "fit": "2 cells of SiC(100) on 1 of NaMgAs(001), with [001] along [100], in 19.1 Å² and 54 atoms; the film is strained by +0.4% and +0.4% in the plane and −0.2% along its normal", "values": {"valence_offset_eV": 0.98, "conduction_offset_eV": 1.45, "work_of_separation_J_per_m2": 1.35, "shortest_distance_across_A": 2.4, "interface_dipole_eV": 4.28, "alignment": "staggered (type II), with the lower conduction edge in NaMgAs and the higher valence edge in SiC"}, "standard_errors": {}, "definitions": {"valence_offset_eV": "The film's valence edge less the substrate's.", "conduction_offset_eV": "The film's conduction edge less the substrate's.", "work_of_separation_J_per_m2": "The energy to part the interface into two relaxed slabs, with the film still strained.", "shortest_distance_across_A": "The shortest distance between an atom of the substrate and one of the film.", "interface_dipole_eV": "How far joining raises the film's levels against the substrate's, from where a common vacuum level puts them."}, "search": ["the learned potential PET-MAD, with D3's dispersion, relaxed 32 placings of 2 pairs of endings, and has a work of separation of 1.92 J/m² for this one", "NaMgAs ends, before relaxing and in one cell of its face, in Na, As at 1.0 Å, Mg₂ at 2.6 Å", "SiC(100) is made neutral by a partly filled outer plane, and ends, before relaxing and in 2 cells of its face, in Si, C₂ at 1.1 Å, Si₂ at 2.2 Å"], "other_endings": ["in the same DFT with SiC ending in C, Si₂ at 1.1 Å, C₂ at 2.2 Å, which ranks 0.06 J/m² behind: valence offset +0.30 eV, conduction offset +0.77 eV, dipole +5.33 eV and work of separation 1.66 J/m², with a bare ionisation energy of 8.24 eV for SiC and C–As nearest across (its joined cell's furthest atom, of Na, moved 0.26 Å; less sure, for a field in a slab and states deep in a bare slab's gap)"], "bonding": "shortest distance across 2.40 Å (C–Na, the film's atom first); contacts within 1.17 times their covalent radii and 0.7 Å of both atoms' shortest: C–Na 10.5 per nm² at 2.40 Å, Si–As 5.2 per nm² at 2.46 Å", "structure": {"cell_A": [[4.365, 0.0, 0.0], [0.0, 4.365, 0.0], [0.0, 0.0, 53.76]], "symbols": "Na As Mg Mg As Na Na As Mg Mg As Na Na As Mg Mg As Na Si C C Si Si C C Si Si C C Si Si C C Si Si C C Si Si C C Si Si C C Si Si C C Si Si C C Si", "substrate_atoms": 18, "positions_from_the_learned_potential_A": [[4.36, 2.19, 6.79], [2.17, 0.0, 7.71], [4.35, 4.36, 9.26], [2.17, 2.18, 9.27], [4.36, 2.18, 10.79], [2.18, 0.0, 11.81], [0.0, 2.18, 13.72], [2.18, 0.0, 14.76], [0.0, 0.0, 16.3], [2.18, 2.18, 16.3], [0.0, 2.18, 17.85], [2.18, 0.0, 18.89], [0.0, 2.18, 20.8], [2.14, 4.33, 21.92], [4.33, 4.33, 23.42], [2.14, 2.15, 23.43], [4.32, 2.15, 24.95], [2.15, 4.33, 26.29], [2.14, 2.17, 46.97], [1.51, 2.78, 45.34], [2.75, 1.53, 45.34], [2.13, 4.34, 44.4], [4.31, 2.15, 44.4], [0.98, 1.01, 43.3], [3.28, 3.3, 43.3], [2.13, 2.15, 42.24], [4.31, 4.34, 42.17], [1.05, 3.24, 41.12], [3.21, 1.07, 41.12], [2.13, 4.34, 40.04], [4.31, 2.15, 40.04], [1.04, 1.06, 38.96], [3.22, 3.24, 38.96], [2.13, 2.15, 37.87], [4.31, 4.34, 37.87], [1.04, 3.24, 36.79], [3.22, 1.06, 36.79], [2.13, 4.34, 35.7], [4.31, 2.15, 35.7], [1.04, 1.06, 34.61], [3.22, 3.24, 34.61], [2.13, 2.15, 33.53], [4.31, 4.34, 33.53], [1.04, 3.24, 32.46], [3.23, 1.06, 32.46], [2.13, 4.34, 31.37], [4.32, 2.15, 31.36], [1.05, 1.06, 30.29], [3.22, 3.25, 30.29], [2.13, 2.16, 29.18], [4.32, 4.34, 29.18], [1.04, 3.24, 28.15], [3.23, 1.07, 28.15], [4.32, 2.15, 27.34]], "relaxed_positions_A": [[4.36, 2.19, 6.79], [2.17, 0.0, 7.71], [4.35, 4.36, 9.26], [2.17, 2.18, 9.27], [4.36, 2.18, 10.79], [2.18, 0.0, 11.81], [0.0, 2.18, 13.72], [2.18, 0.0, 14.76], [0.0, 0.0, 16.3], [2.18, 2.18, 16.3], [0.0, 2.18, 17.85], [2.18, 0.0, 18.89], [0.0, 2.18, 20.8], [2.16, 4.35, 21.86], [4.34, 4.35, 23.4], [2.16, 2.16, 23.4], [4.34, 2.16, 24.91], [2.15, 4.34, 26.3], [2.15, 2.18, 47.01], [1.51, 2.78, 45.37], [2.76, 1.54, 45.37], [2.14, 4.34, 44.44], [4.32, 2.16, 44.44], [0.99, 1.01, 43.33], [3.29, 3.31, 43.33], [2.14, 2.16, 42.27], [4.32, 4.34, 42.21], [1.06, 3.24, 41.16], [3.22, 1.08, 41.16], [2.14, 4.34, 40.08], [4.32, 2.16, 40.08], [1.05, 1.07, 38.99], [3.23, 3.25, 38.99], [2.14, 2.16, 37.91], [4.32, 4.34, 37.91], [1.05, 3.25, 36.82], [3.23, 1.07, 36.82], [2.14, 4.34, 35.73], [4.32, 2.16, 35.73], [1.05, 1.07, 34.65], [3.23, 3.25, 34.65], [2.14, 2.16, 33.56], [4.32, 4.34, 33.56], [1.05, 3.25, 32.48], [3.23, 1.07, 32.48], [2.14, 4.34, 31.4], [4.32, 2.16, 31.39], [1.06, 1.06, 30.31], [3.22, 3.26, 30.31], [2.14, 2.16, 29.21], [4.32, 4.34, 29.21], [1.05, 3.25, 28.14], [3.23, 1.07, 28.14], [4.33, 2.16, 27.37]], "largest_force_eV_per_A": 0.058}, "notes_on_the_results": {"warnings": ["SiC's bare levels, and so the dipole, are those of its partly filled plane, and may be far from a real surface's. So may the line-up, where the crystals hardly bond.", "The joined cell has next to no gap in r²SCAN, so the offsets depend on how the states there are filled."]}, "run_times": ["structure search with the learned potential PET-MAD and D3 (54 atoms): 173 s on 16 vCPUs (AMD EPYC).", "r²SCAN+rVV10 potentials and edges of a bulk crystal in our DFT code, 2 runs (2 to 6 atoms): 4 to 6 s each on 16 vCPUs (AMD EPYC, Intel Xeon).", "HSE06 band edges of a bulk crystal in our DFT code, 2 runs (2 to 6 atoms): 8 to 12 s each on 16 vCPUs (AMD EPYC, Intel Xeon).", "r²SCAN+rVV10 relaxation of a slab in our DFT code, 5 runs (18 to 54 atoms): 58 to 302 s each on 16 vCPUs (Intel Xeon).", "r²SCAN+rVV10 single point of a slab in our DFT code, 5 runs (18 to 54 atoms): 12 to 146 s each on 16 vCPUs (AMD EPYC, Intel Xeon)."]}